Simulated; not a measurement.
{"series": "Selective deposition: each precursor on a layer of SiH₃(nBu) [butylsilane] on bare TiN(100)", "what_changes": "the precursor", "about": "These values are gathered from the members' own records, and the series may have further members that aren't given here. A pair of members is compared in the methods that have both. The methods disagree on it if two put it in opposite orders, each by more than any stated margin, and it's otherwise too close to tell if one is within that margin. Signs are counted likewise. A percentage is null where the mean size is within the margin. Agreement between methods doesn't show that they're right.", "quantities": [{"quantity": "the whole precursor's adsorption energy on the full layer, in eV", "methods_and_checks": ["Plane-wave PAW DFT on slabs in the DFT code. Learned potentials proposed the structures, r²SCAN+rVV10 converged them, and any other method is a single point on those. Energies have no zero-point terms. Each member has the fastest of its searched reactions, by transition-state theory at 250 °C and 10 Pa, so the sort can change along the series. A product can fall back until its by-product leaves, or until a further step uses it up, which is assumed to take a second. An H atom that splits off an arriving molecule on a metal is assumed not to return. The layer is one packing in a small periodic cell, on an ideal slab, and a missing molecule repeats in every cell. A real layer has a range of gaps, and boundaries and dirt, and can spread aside to make room. A co-reactant can also change it, as by hydrolysing a silane's remaining ligands. So these numbers don't say whether a real film grows. No barrier in a layer has been checked against a measurement. Forty cases on layers were searched again, from another seed and with twice the effort. In r²SCAN+rVV10, 76 bound states moved by 0.06 eV on average (5% of the binding), and three were lower by 0.2 to 0.9 eV. 126 reactions' tops moved by 0.15 eV (13% of their mean distance from the gas's level): 12 were lower by 0.2 to 1.3 eV, and 14 higher by 0.2 to 1.0. So the fastest rate at 250 °C moved over a hundredfold on 17 of 75 faces. Both searches share their potentials and their rules for sites, and can miss the same path. These are calculated steps on ideal slabs, and no forecast of whether or where a film grows, even where the methods agree. A rule that we built on such steps called 22 of 50 published cases of selective deposition rightly (44%), where always saying “no selectivity” gets 25."], "members": [{"member": "MoO₂Cl₂ [dichlorodioxomolybdenum]", "note": "It binds more strongly beyond a barrier to its entry.", "r²SCAN+rVV10": -0.3, "rev-vdW-DF2": -0.26, "optB88-vdW": -0.38}]}, {"quantity": "the whole precursor's adsorption energy on the layer with one molecule missing, in eV", "methods_and_checks": ["Plane-wave PAW DFT on slabs in the DFT code. Learned potentials proposed the structures, r²SCAN+rVV10 converged them, and any other method is a single point on those. Energies have no zero-point terms. Each member has the fastest of its searched reactions, by transition-state theory at 250 °C and 10 Pa, so the sort can change along the series. A product can fall back until its by-product leaves, or until a further step uses it up, which is assumed to take a second. An H atom that splits off an arriving molecule on a metal is assumed not to return. The layer is one packing in a small periodic cell, on an ideal slab, and a missing molecule repeats in every cell. A real layer has a range of gaps, and boundaries and dirt, and can spread aside to make room. A co-reactant can also change it, as by hydrolysing a silane's remaining ligands. So these numbers don't say whether a real film grows. No barrier in a layer has been checked against a measurement. Forty cases on layers were searched again, from another seed and with twice the effort. In r²SCAN+rVV10, 76 bound states moved by 0.06 eV on average (5% of the binding), and three were lower by 0.2 to 0.9 eV. 126 reactions' tops moved by 0.15 eV (13% of their mean distance from the gas's level): 12 were lower by 0.2 to 1.3 eV, and 14 higher by 0.2 to 1.0. So the fastest rate at 250 °C moved over a hundredfold on 17 of 75 faces. Both searches share their potentials and their rules for sites, and can miss the same path. These are calculated steps on ideal slabs, and no forecast of whether or where a film grows, even where the methods agree. A rule that we built on such steps called 22 of 50 published cases of selective deposition rightly (44%), where always saying “no selectivity” gets 25."], "members": [{"member": "MoO₂Cl₂ [dichlorodioxomolybdenum]", "note": "It binds more strongly beyond a barrier to its entry.", "r²SCAN+rVV10": -0.51, "rev-vdW-DF2": -0.41, "optB88-vdW": -0.61}]}, {"quantity": "the energy of the fastest reaction's top on the layer with one molecule missing, from the reactants, in eV"}, {"quantity": "the energy of the fastest reaction's top on the full layer, from the reactants, in eV"}]}